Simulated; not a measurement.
{"material": "P6₃/mmc BN(0001) on Immm LiC(101)", "family": "junctions of semiconductors and insulators", "design": {"substrate": "LiC", "film": "BN", "fit": 1}, "method": "One abrupt interface between two stoichiometric slabs in vacuum, at 0 K, with the film strained to the substrate. Indices are on the axes of each space group's standard setting. Each crystal was relaxed beforehand in r²SCAN+rVV10 in VASP. The learned potential PET-MAD ranked its faces and endings, and with D3 chose the arrangement, and but for magnetic metals and some other magnets set the film's thinning and inner displacements and each slab's far face, which DFT holds as they are. r²SCAN+rVV10 in our DFT code (PAW, 480 eV, dipole correction) relaxed up to 6 Å on each side of the interface, and the same atoms of each slab alone, for up to three pairs of endings. The values are those of the pair with the highest work of separation less the cost of its two cuts, which is the potential's less what the bare slabs gain in DFT. Band edges are those of the unstrained bulk crystals in HSE06, plus any spin–orbit shift from r²SCAN in VASP, lined up by the atoms' potentials in each slab's middle, and followed to the interface along any field there.", "check_against_measurements": {"summary": "The valence offsets were compared with published measurements on 103 pairs, whatever face was measured, and the conduction offsets on 40, many of them derived from measured gaps. They were 0.91 and 0.93 eV off (root mean square). Half of the valence offsets were within 0.38 eV, but 19 missed by over 1 eV, and the worst by 3.9 eV. Sorted afterwards, those with a face that is said to be made neutral by a partly filled plane, or with a warning of a field, did no better than predicting no change, and those with a gap of over 6 eV were about 1.2 eV off. The work and the dipole are unchecked. About a fifth of the library was added after this comparison: most of its magnets, ordered alloys and semimetals, every crystal of over 24 atoms, and those with Pr, Nd or a noble gas.", "properties": {"valence offset": {"bar": "missed, with a mean error in a change of 0.92 eV, against a bar of 0.35 and 1.76 for predicting no change", "least_change_taken_as_resolved": "0.95 eV"}, "conduction offset": {"bar": "missed, with a mean error in a change of 0.70 eV, against a bar of 0.35 and 1.42 for predicting no change", "least_change_taken_as_resolved": "0.95 eV"}}}, "known_limit": "Our DFT code often warns that a k-mesh, which is shifted off Γ, lacks the crystal's symmetry. For 107 bulk crystals with that warning, the HSE06 gaps were within 0.1 eV of VASP's. Its effect on the slabs is untested.", "warnings": ["Nothing tests how far the two crystals would react in time, or whether this interface could be grown. Other faces, endings or oxygen contents can give very different values."], "substrate": {"formula": "LiC", "space_group": "Immm", "lattice_lengths_A": [3.582, 4.812, 5.329], "face": "(101)", "cells_in_the_ending": 1, "outer_planes_before_relaxing": "Li, C₂ at 0.7 Å, Li at 1.4 Å, Li at 3.0 Å", "on_the_relaxed_bare_face": "each element's outermost atom lies at a depth of 0.0 Å for Li and 0.5 Å for C", "hse06_gap_eV": 4.64, "r2scan_rvv10_gap_without_spin_orbit_coupling_eV": 3.68, "spin_orbit_coupling_included": false, "bare_ionisation_energy_eV": 6.39, "bare_electron_affinity_eV": 1.75}, "film": {"formula": "BN", "space_group": "P6_3/mmc", "lattice_lengths_A": [2.502, 2.502, 6.471], "face": "(0001)", "cells_in_the_ending": 1, "outer_planes_before_relaxing": "BN, BN at 3.2 Å", "on_the_relaxed_bare_face": "each element's outermost atom lies at a depth of 0.0 Å for B and 0.0 Å for N", "note": "The lattice lengths are the unstrained crystal's, and the bare levels the strained film's.", "hse06_gap_eV": 5.52, "r2scan_rvv10_gap_without_spin_orbit_coupling_eV": 4.72, "spin_orbit_coupling_included": false, "bare_ionisation_energy_eV": 6.3, "bare_electron_affinity_eV": 0.79}, "fit": "12 cells of BN(0001) on 4 of LiC(101), with [11-20] along [010], in 61.8 Å² and 256 atoms; the film is strained by −1.2% and −3.9% in the plane and −1.5% along its normal", "values": {"valence_offset_eV": -0.09, "conduction_offset_eV": 0.78, "work_of_separation_J_per_m2": 0.31, "shortest_distance_across_A": 2.46, "interface_dipole_eV": -0.18, "alignment": "between types I and II, as the two valence edges are nearly level"}, "standard_errors": {}, "definitions": {"valence_offset_eV": "The film's valence edge less the substrate's.", "conduction_offset_eV": "The film's conduction edge less the substrate's.", "work_of_separation_J_per_m2": "The energy to part the interface into two relaxed slabs, with the film still strained.", "shortest_distance_across_A": "The shortest distance between an atom of the substrate and one of the film.", "interface_dipole_eV": "How far joining raises the film's levels against the substrate's, from where a common vacuum level puts them."}, "search": ["the learned potential PET-MAD, with D3's dispersion, relaxed 32 placings, and has a work of separation of 0.23 J/m² for this one", "LiC ends, before relaxing and in one cell of its face, in Li, C₂ at 0.7 Å, Li at 1.4 Å, Li at 3.0 Å", "BN ends, before relaxing and in one cell of its face, in BN, BN at 3.2 Å"], "other_endings": [], "bonding": "shortest distance across 2.46 Å (N–Li, the film's atom first); contacts within 1.17 times their covalent radii and 0.7 Å of both atoms' shortest: none", "structure": {"cell_A": [[2.886, 3.851, 0.0], [-10.276, 7.701, 0.0], [0.0, 0.0, 51.2]], "symbols": "Li C C Li Li C C Li Li C C Li Li C C Li Li C C Li Li C C Li Li C C Li Li C C Li Li C C Li Li C C Li Li C C Li Li C C Li Li C C Li Li C C Li Li C C Li Li C C Li Li C C Li Li C C Li Li C C Li Li C C Li Li C C Li Li C C Li Li C C Li Li C C Li Li C C Li Li C C Li Li C C Li Li C C Li B N B N B N B N B N B N B N B N B N B N B N B N B N B N B N B N B N B N B N B N B N B N B N B N B N B N B N B N B N B N B N B N B N B N B N B N B N B N B N B N B N B N B N B N B N B N B N B N B N B N B N B N B N B N B N B N B N B N B N B N B N B N B N B N B N B N B N B N B N B N B N B N", "substrate_atoms": 112, "positions_from_the_learned_potential_A": [[-4.66, 6.5, 6.63], [-3.37, 4.75, 7.16], [-2.61, 5.75, 7.16], [-1.29, 3.98, 7.87], [-3.13, 5.35, 9.42], [-2.92, 7.42, 10.14], [-5.05, 4.57, 10.14], [-4.83, 6.63, 10.85], [-1.54, 4.16, 12.39], [-5.33, 6.22, 13.11], [-4.58, 7.22, 13.11], [-3.23, 5.43, 13.82], [-5.08, 6.81, 15.37], [-3.73, 5.02, 16.08], [-2.98, 6.02, 16.08], [-1.63, 4.23, 16.79], [-3.48, 5.61, 18.34], [-3.26, 7.67, 19.05], [-5.39, 4.82, 19.05], [-5.17, 6.88, 19.76], [-1.88, 4.41, 21.3], [-5.67, 6.48, 22.02], [-4.92, 7.47, 22.02], [-3.57, 5.68, 22.74], [-5.39, 7.04, 24.3], [-4.07, 5.28, 24.98], [-3.33, 6.27, 24.98], [-2.02, 4.52, 25.53], [-8.67, 6.5, 6.63], [-4.49, 8.6, 7.16], [-6.63, 5.75, 7.16], [-5.3, 3.98, 7.87], [-4.26, 9.2, 9.42], [-6.93, 7.42, 10.14], [-6.18, 8.42, 10.14], [-8.84, 6.63, 10.85], [-5.55, 4.16, 12.39], [-6.45, 10.07, 13.11], [-8.59, 7.22, 13.11], [-7.24, 5.43, 13.82], [-9.09, 6.81, 15.37], [-4.86, 8.87, 16.08], [-6.99, 6.02, 16.08], [-5.64, 4.23, 16.79], [-4.6, 9.46, 18.34], [-7.27, 7.67, 19.05], [-6.52, 8.67, 19.05], [-9.18, 6.88, 19.76], [-3.01, 8.26, 21.3], [-6.8, 10.33, 22.01], [-8.93, 7.47, 22.01], [-4.7, 9.54, 22.74], [-6.53, 10.9, 24.29], [-5.21, 9.14, 25.0], [-7.35, 6.28, 25.0], [-3.15, 8.37, 25.36], [0.48, 2.65, 6.63], [-8.5, 8.6, 7.16], [-7.75, 9.6, 7.16], [-6.43, 7.83, 7.87], [-8.27, 9.2, 9.42], [2.22, 3.57, 10.14], [0.09, 0.72, 10.14], [0.31, 2.78, 10.85], [-6.68, 8.01, 12.39], [-0.19, 2.37, 13.11], [0.56, 3.37, 13.11], [-8.37, 9.28, 13.82], [0.06, 2.96, 15.37], [-8.87, 8.87, 16.08], [-8.12, 9.87, 16.08], [-6.77, 8.08, 16.79], [-8.62, 9.46, 18.34], [1.88, 3.82, 19.05], [-0.25, 0.97, 19.05], [-0.03, 3.03, 19.76], [-7.02, 8.26, 21.31], [-0.53, 2.63, 22.01], [0.22, 3.62, 22.01], [-8.72, 9.54, 22.74], [-0.28, 3.21, 24.28], [1.05, 1.44, 24.99], [1.8, 2.43, 24.99], [-7.17, 8.38, 25.4], [-3.54, 2.65, 6.63], [0.65, 4.75, 7.16], [-1.49, 1.9, 7.16], [-0.16, 0.13, 7.87], [0.88, 5.35, 9.42], [-1.79, 3.57, 10.14], [-1.04, 4.57, 10.14], [-3.7, 2.78, 10.85], [-0.41, 0.31, 12.39], [-1.32, 6.22, 13.11], [-3.45, 3.37, 13.11], [-2.1, 1.58, 13.82], [-3.95, 2.96, 15.37], [0.28, 5.02, 16.08], [-1.85, 2.17, 16.08], [-0.5, 0.38, 16.79], [-2.35, 1.76, 18.34], [-2.13, 3.82, 19.05], [-1.38, 4.82, 19.05], [-4.04, 3.03, 19.76], [2.13, 4.41, 21.3], [-1.66, 6.48, 22.0], [-3.79, 3.62, 22.0], [0.44, 5.68, 22.73], [-1.37, 7.03, 24.28], [-0.07, 5.28, 24.97], [-2.2, 2.43, 24.97], [1.98, 4.53, 25.43], [-1.06, 2.3, 44.57], [-2.36, 1.77, 44.56], [0.53, 5.6, 41.29], [-1.05, 2.27, 41.29], [-1.04, 2.27, 38.01], [0.54, 5.59, 38.01], [0.54, 5.59, 34.82], [-1.04, 2.27, 34.82], [-1.02, 2.26, 31.49], [0.56, 5.58, 31.48], [-2.3, 1.73, 28.14], [-1.0, 2.26, 28.15], [1.38, 1.98, 44.57], [0.08, 1.45, 44.56], [0.08, 1.42, 41.29], [1.38, 1.95, 41.29], [1.39, 1.95, 38.01], [0.09, 1.42, 38.01], [0.09, 1.42, 34.82], [1.39, 1.95, 34.82], [1.41, 1.94, 31.56], [0.11, 1.41, 31.53], [0.13, 1.41, 28.26], [1.43, 1.94, 28.41], [0.39, 4.22, 44.57], [-0.91, 3.69, 44.56], [-0.91, 3.67, 41.29], [0.39, 4.2, 41.29], [0.4, 4.2, 38.01], [-0.9, 3.67, 38.01], [-0.9, 3.67, 34.82], [0.4, 4.2, 34.82], [0.42, 4.19, 31.49], [-0.88, 3.66, 31.47], [-0.86, 3.65, 28.08], [0.44, 4.18, 28.15], [-0.06, 0.05, 44.57], [1.52, 3.37, 44.56], [1.53, 3.35, 41.29], [2.83, 3.88, 41.29], [2.84, 3.87, 38.01], [1.54, 3.35, 38.01], [1.53, 3.35, 34.82], [2.83, 3.88, 34.82], [2.85, 3.87, 31.56], [1.55, 3.34, 31.53], [1.57, 3.33, 28.27], [-0.01, 0.01, 28.26], [-7.91, 7.43, 44.57], [-9.21, 6.9, 44.56], [-6.32, 10.73, 41.29], [-7.9, 7.41, 41.29], [-7.89, 7.4, 38.01], [-6.31, 10.73, 38.01], [-6.31, 10.73, 34.82], [-7.89, 7.41, 34.82], [-7.88, 7.4, 31.62], [-6.29, 10.72, 31.61], [-9.15, 6.86, 28.34], [-7.85, 7.39, 28.39], [-5.47, 7.11, 44.57], [-6.77, 6.58, 44.56], [-6.77, 6.56, 41.29], [-5.47, 7.09, 41.29], [-5.46, 7.08, 38.01], [-6.76, 6.55, 38.01], [-6.76, 6.56, 34.82], [-5.46, 7.09, 34.82], [-5.44, 7.08, 31.63], [-6.74, 6.55, 31.64], [-6.72, 6.54, 28.4], [-5.42, 7.07, 28.37], [-6.46, 9.36, 44.57], [-7.76, 8.83, 44.56], [-7.76, 8.8, 41.29], [-6.46, 9.33, 41.29], [-6.45, 9.33, 38.01], [-7.75, 8.8, 38.01], [-7.75, 8.8, 34.82], [-6.45, 9.33, 34.82], [-6.43, 9.32, 31.62], [-7.73, 8.79, 31.61], [-7.71, 8.79, 28.4], [-6.41, 9.32, 28.38], [-6.92, 5.18, 44.57], [-5.33, 8.51, 44.56], [-5.33, 8.48, 41.29], [-4.02, 9.01, 41.29], [-4.02, 9.01, 38.01], [-5.32, 8.48, 38.01], [-5.32, 8.48, 34.82], [-4.02, 9.01, 34.82], [-4.0, 9.0, 31.63], [-5.3, 8.47, 31.64], [-5.27, 8.46, 28.4], [-6.86, 5.14, 28.44], [-4.48, 4.86, 44.57], [-5.78, 4.33, 44.56], [-2.89, 8.16, 41.29], [-4.48, 4.84, 41.29], [-4.47, 4.84, 38.01], [-2.88, 8.16, 38.01], [-2.88, 8.16, 34.82], [-4.47, 4.84, 34.82], [-4.45, 4.83, 31.57], [-2.86, 8.15, 31.6], [-5.72, 4.29, 28.4], [-4.42, 4.82, 28.34], [-2.05, 4.54, 44.57], [-3.35, 4.01, 44.56], [-3.34, 3.99, 41.29], [-2.04, 4.52, 41.29], [-2.03, 4.52, 38.01], [-3.33, 3.99, 38.01], [-3.33, 3.99, 34.82], [-2.03, 4.52, 34.82], [-2.02, 4.51, 31.5], [-3.32, 3.98, 31.52], [-3.3, 3.97, 28.17], [-2.0, 4.51, 27.97], [-3.04, 6.79, 44.57], [-4.34, 6.26, 44.56], [-4.33, 6.24, 41.29], [-3.03, 6.77, 41.29], [-3.02, 6.76, 38.01], [-4.32, 6.23, 38.01], [-4.32, 6.24, 34.82], [-3.03, 6.76, 34.82], [-3.01, 6.75, 31.57], [-4.31, 6.23, 31.6], [-4.28, 6.22, 28.34], [-2.98, 6.74, 28.34], [-3.49, 2.62, 44.57], [-1.9, 5.94, 44.56], [-1.9, 5.92, 41.29], [-0.6, 6.45, 41.29], [-0.59, 6.44, 38.01], [-1.89, 5.91, 38.01], [-1.89, 5.91, 34.82], [-0.59, 6.44, 34.82], [-0.57, 6.43, 31.5], [-1.87, 5.91, 31.52], [-1.85, 5.9, 28.17], [-3.44, 2.58, 28.2]], "relaxed_positions_A": [[-4.66, 6.5, 6.63], [-3.37, 4.75, 7.16], [-2.61, 5.75, 7.16], [-1.29, 3.98, 7.87], [-3.13, 5.35, 9.42], [-2.92, 7.42, 10.14], [-5.05, 4.57, 10.14], [-4.83, 6.63, 10.85], [-1.54, 4.16, 12.39], [-5.33, 6.22, 13.11], [-4.58, 7.22, 13.11], [-3.23, 5.43, 13.82], [-5.08, 6.81, 15.37], [-3.73, 5.02, 16.08], [-2.98, 6.02, 16.08], [-1.63, 4.23, 16.79], [-3.48, 5.61, 18.34], [-3.26, 7.67, 19.05], [-5.39, 4.82, 19.05], [-5.17, 6.88, 19.76], [-1.88, 4.42, 21.31], [-5.67, 6.48, 22.02], [-4.92, 7.48, 22.02], [-3.57, 5.68, 22.73], [-5.41, 7.06, 24.28], [-4.07, 5.28, 24.99], [-3.32, 6.28, 24.99], [-2.01, 4.51, 25.57], [-8.67, 6.5, 6.63], [-4.49, 8.6, 7.16], [-6.63, 5.75, 7.16], [-5.3, 3.98, 7.87], [-4.26, 9.2, 9.42], [-6.93, 7.42, 10.14], [-6.18, 8.42, 10.14], [-8.84, 6.63, 10.85], [-5.55, 4.16, 12.39], [-6.45, 10.07, 13.11], [-8.59, 7.22, 13.11], [-7.24, 5.43, 13.82], [-9.09, 6.81, 15.37], [-4.86, 8.87, 16.08], [-6.99, 6.02, 16.08], [-5.64, 4.23, 16.79], [-4.6, 9.46, 18.34], [-7.27, 7.67, 19.05], [-6.52, 8.67, 19.05], [-9.18, 6.88, 19.76], [-3.01, 8.27, 21.31], [-6.8, 10.33, 22.03], [-8.93, 7.48, 22.03], [-4.7, 9.54, 22.73], [-6.54, 10.91, 24.29], [-5.2, 9.13, 25.0], [-7.34, 6.28, 25.0], [-3.14, 8.36, 25.47], [0.48, 2.65, 6.63], [-8.5, 8.6, 7.16], [-7.75, 9.6, 7.16], [-6.43, 7.83, 7.87], [-8.27, 9.2, 9.42], [2.22, 3.57, 10.14], [0.09, 0.72, 10.14], [0.31, 2.78, 10.85], [-6.68, 8.01, 12.39], [-0.19, 2.37, 13.11], [0.56, 3.37, 13.11], [-8.37, 9.28, 13.82], [0.06, 2.96, 15.37], [-8.87, 8.87, 16.08], [-8.12, 9.87, 16.08], [-6.77, 8.08, 16.79], [-8.62, 9.46, 18.34], [1.88, 3.82, 19.05], [-0.25, 0.97, 19.05], [-0.03, 3.03, 19.76], [-7.02, 8.27, 21.31], [-0.53, 2.62, 22.02], [0.22, 3.62, 22.02], [-8.71, 9.54, 22.74], [-0.28, 3.21, 24.28], [1.06, 1.43, 25.01], [1.81, 2.43, 25.01], [-7.14, 8.36, 25.52], [-3.54, 2.65, 6.63], [0.65, 4.75, 7.16], [-1.49, 1.9, 7.16], [-0.16, 0.13, 7.87], [0.88, 5.35, 9.42], [-1.79, 3.57, 10.14], [-1.04, 4.57, 10.14], [-3.7, 2.78, 10.85], [-0.41, 0.31, 12.39], [-1.32, 6.22, 13.11], [-3.45, 3.37, 13.11], [-2.1, 1.58, 13.82], [-3.95, 2.96, 15.37], [0.28, 5.02, 16.08], [-1.85, 2.17, 16.08], [-0.5, 0.38, 16.79], [-2.35, 1.76, 18.34], [-2.13, 3.82, 19.05], [-1.38, 4.82, 19.05], [-4.04, 3.03, 19.76], [2.13, 4.42, 21.31], [-1.66, 6.48, 22.02], [-3.8, 3.62, 22.02], [0.44, 5.68, 22.72], [-1.39, 7.05, 24.28], [-0.06, 5.28, 24.98], [-2.2, 2.43, 24.98], [2.0, 4.51, 25.53], [-1.01, 2.26, 44.58], [-2.31, 1.74, 44.58], [0.58, 5.56, 41.3], [-1.0, 2.24, 41.3], [-0.99, 2.24, 38.03], [0.59, 5.56, 38.03], [0.59, 5.56, 34.84], [-1.0, 2.24, 34.84], [-1.03, 2.27, 31.52], [0.56, 5.59, 31.51], [-2.3, 1.72, 28.18], [-1.0, 2.25, 28.2], [1.43, 1.94, 44.58], [0.13, 1.41, 44.58], [0.13, 1.39, 41.3], [1.43, 1.92, 41.3], [1.44, 1.92, 38.03], [0.14, 1.39, 38.03], [0.14, 1.39, 34.84], [1.44, 1.92, 34.84], [1.41, 1.95, 31.58], [0.11, 1.42, 31.56], [0.14, 1.41, 28.31], [1.43, 1.93, 28.44], [0.43, 4.19, 44.58], [-0.87, 3.66, 44.58], [-0.86, 3.64, 41.3], [0.44, 4.17, 41.3], [0.45, 4.16, 38.03], [-0.85, 3.63, 38.03], [-0.85, 3.64, 34.84], [0.45, 4.17, 34.84], [0.42, 4.19, 31.52], [-0.88, 3.66, 31.5], [-0.85, 3.65, 28.13], [0.45, 4.18, 28.2], [-0.02, 0.02, 44.58], [1.57, 3.34, 44.58], [1.57, 3.32, 41.3], [2.87, 3.85, 41.3], [2.88, 3.84, 38.03], [1.58, 3.31, 38.03], [1.58, 3.32, 34.84], [2.88, 3.84, 34.84], [2.85, 3.87, 31.58], [1.55, 3.34, 31.56], [1.58, 3.32, 28.31], [-0.01, 0.01, 28.28], [-7.86, 7.4, 44.58], [-9.16, 6.87, 44.58], [-6.27, 10.7, 41.3], [-7.85, 7.38, 41.3], [-7.85, 7.37, 38.03], [-6.26, 10.69, 38.03], [-6.26, 10.7, 34.84], [-7.85, 7.37, 34.84], [-7.88, 7.4, 31.63], [-6.29, 10.72, 31.62], [-9.15, 6.86, 28.33], [-7.85, 7.39, 28.36], [-5.43, 7.08, 44.58], [-6.72, 6.55, 44.58], [-6.72, 6.53, 41.3], [-5.42, 7.06, 41.3], [-5.41, 7.05, 38.03], [-6.71, 6.52, 38.03], [-6.71, 6.52, 34.84], [-5.41, 7.05, 34.84], [-5.44, 7.08, 31.63], [-6.74, 6.55, 31.64], [-6.71, 6.53, 28.37], [-5.41, 7.06, 28.36], [-6.42, 9.32, 44.58], [-7.72, 8.79, 44.58], [-7.71, 8.77, 41.3], [-6.41, 9.3, 41.3], [-6.4, 9.3, 38.03], [-7.7, 8.77, 38.03], [-7.7, 8.77, 34.84], [-6.4, 9.3, 34.84], [-6.43, 9.33, 31.63], [-7.73, 8.8, 31.62], [-7.71, 8.79, 28.4], [-6.41, 9.31, 28.36], [-6.87, 5.15, 44.58], [-5.28, 8.47, 44.58], [-5.28, 8.45, 41.3], [-3.98, 8.98, 41.3], [-3.97, 8.98, 38.03], [-5.27, 8.45, 38.03], [-5.27, 8.45, 34.84], [-3.97, 8.98, 34.84], [-4.0, 9.0, 31.62], [-5.3, 8.48, 31.64], [-5.27, 8.46, 28.37], [-6.85, 5.14, 28.41], [-4.43, 4.83, 44.58], [-5.73, 4.3, 44.58], [-2.84, 8.13, 41.3], [-4.43, 4.81, 41.3], [-4.42, 4.81, 38.03], [-2.83, 8.13, 38.03], [-2.83, 8.13, 34.84], [-4.42, 4.81, 34.84], [-4.45, 4.83, 31.57], [-2.87, 8.15, 31.6], [-5.72, 4.29, 28.4], [-4.42, 4.82, 28.35], [-2.0, 4.51, 44.58], [-3.3, 3.98, 44.58], [-3.3, 3.96, 41.3], [-2.0, 4.49, 41.3], [-1.99, 4.48, 38.03], [-3.29, 3.96, 38.03], [-3.29, 3.96, 34.84], [-1.99, 4.49, 34.84], [-2.02, 4.51, 31.52], [-3.32, 3.98, 31.53], [-3.29, 3.97, 28.21], [-1.99, 4.5, 28.03], [-2.99, 6.76, 44.58], [-4.29, 6.23, 44.58], [-4.29, 6.2, 41.3], [-2.99, 6.73, 41.3], [-2.98, 6.73, 38.03], [-4.28, 6.2, 38.03], [-4.28, 6.2, 34.84], [-2.98, 6.73, 34.84], [-3.01, 6.76, 31.57], [-4.31, 6.23, 31.6], [-4.28, 6.21, 28.34], [-2.98, 6.74, 28.35], [-3.44, 2.59, 44.58], [-1.86, 5.91, 44.58], [-1.85, 5.88, 41.3], [-0.55, 6.41, 41.3], [-0.54, 6.41, 38.03], [-1.84, 5.88, 38.03], [-1.84, 5.88, 34.84], [-0.54, 6.41, 34.84], [-0.57, 6.44, 31.52], [-1.87, 5.91, 31.53], [-1.85, 5.9, 28.21], [-3.43, 2.57, 28.24]], "largest_force_eV_per_A": 0.016}, "run_times": ["structure search with the learned potential PET-MAD and D3 (256 atoms): 1,069 s on 16 vCPUs (AMD EPYC).", "r²SCAN+rVV10 potentials and edges of a bulk crystal in our DFT code, 2 runs (4 atoms): 3 to 5 s each on 16 vCPUs (AMD EPYC).", "HSE06 band edges of a bulk crystal in our DFT code, 2 runs (4 atoms): 4 s each on 16 vCPUs (AMD EPYC).", "r²SCAN+rVV10 relaxation of a slab in our DFT code, 3 runs (112 to 256 atoms): 102 to 429 s each on 16 vCPUs (AMD EPYC, Intel Xeon).", "r²SCAN+rVV10 single point of a slab in our DFT code, 3 runs (112 to 256 atoms): 37 to 124 s each on 16 vCPUs (AMD EPYC)."]}